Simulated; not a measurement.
{"formula": "Y2PdGe3", "space_group": "Pmm2", "property": "orbital make-up of the electronic states", "method": {"name": "r²SCAN, with Löwdin's projections of the states", "program": "our DFT code", "known_error": "In our tests on 61 crystals, our DFT code and VASP agreed within 0.05 eV on a centre and 1 point on a share nine times in ten, but another choice of orbitals often changes a share by 10 to 60% of itself, and typically moves a centre by 0.1 eV, or by 0.3 for an early metal's d and 0.7 for a metal's p."}, "notes": ["Our DFT code projects the states on free atoms' orbitals, made orthogonal by Löwdin's method, and our own script averages over energy, so counts and shares are approximate.", "A shell's centre is the mean energy of the middle 80% of its filled states, over all its element's atoms, and its marks are the means around their 10% and 90% points. Its count includes its share of the bonds, so a formally empty shell has one too.", "Energies are from the Fermi level, and states are counted down to −12 eV, or −17 for Y 4d, Ge 4s and Ge 4p. A shell may have gaps between its marks, so its centre is a mean and needn't be a level. Weight in a distant band can pull a mark far out, and the centre too.", "Densities of states are of both spins, and are converged to about 5%, except beside narrow peaks and in dips. Those at the Fermi level are averaged over about 0.1 eV, so beside a steep edge they take in its tail.", "The rest of the states lies in shells that aren't named, such as most elements' outer s, or in no orbital, as between the atoms. Most metals' empty p shells aren't projected on, so their neighbours' counts and shares take in part of that weight.", "The d shell of Y is wide enough to take in part of the neighbours' states, so its weight in the filled states and at the Fermi level can be too high."], "values": {"filled_shells": {"Y 4d": {"electrons_per_atom": 2.0, "centre_eV": -2.65, "lower_mark_eV": -8.1, "upper_mark_eV": -0.5}, "Pd 4d": {"electrons_per_atom": 9.3, "centre_eV": -3.73, "lower_mark_eV": -5.0, "upper_mark_eV": -2.1}, "Ge 4s": {"electrons_per_atom": 1.3, "centre_eV": -9.2, "lower_mark_eV": -11.6, "upper_mark_eV": -3.7}, "Ge 4p": {"electrons_per_atom": 3.0, "centre_eV": -3.38, "lower_mark_eV": -7.4, "upper_mark_eV": -0.9}}, "states_at_the_fermi_level_per_eV_per_atom": 0.35, "mean_states_per_eV_per_atom_in_ranges_from_the_fermi_level": {"−1.5 to 0 eV": 0.45, "−0.3 to 0 eV": 0.31, "0 to 0.3 eV": 0.39, "0 to 1.5 eV": 0.36}, "shares_at_the_fermi_level_percent": {"Y 4d": 54, "Ge 4p": 24, "Pd 4d": 7, "Ge 4s": 5, "the rest": 10}, "states_at_the_fermi_level_per_eV_per_atom_of_its_element": {"Y 4d": 0.56, "Pd 4d": 0.15, "Ge 4s": 0.034, "Ge 4p": 0.17}}, "structure": {"cell": {"a": 4, "b": 4.371, "c": 7.119}, "sites": [["Y", "1a", 0, 0, 0], ["Y", "1b", 0, 0.5, 0.4967], ["Pd", "1c", 0.5, 0, 0.6723], ["Ge", "1c", 0.5, 0, 0.3337], ["Ge", "1d", 0.5, 0.5, 0.1669], ["Ge", "1d", 0.5, 0.5, 0.8236]], "relaxed_in": "r²SCAN", "starting_structure": "a guess, made by putting other elements into another crystal's structure, and relaxing or resizing it with learned potentials"}, "ground_state": {"method": "r²SCAN", "program": "our DFT code", "energy_above_hull_meV_per_atom": 37, "magnetic_order": "none"}, "notes_on_the_results": {"notes": ["Within 1.5 eV of the Fermi level the density of states, per eV and atom and averaged over about 0.1 eV, is highest (0.58) at −1.15 eV. Within 1.5 eV of the Fermi level it is lowest (0.28) at +0.80 eV.", "The remaining notes are on the crystal's structure and ground state.", "Another structure of this formula, one built by analogy with a form of Y₂PdSi₃, in space group P6/mmm, lies 30 meV per atom below the crystal."]}, "run_times": {"this_property": ["Our DFT code, r²SCAN single point with density of states (6 atoms, 360 k-points, 2,295-point k-mesh for the density of states): 39 s on 16 vCPUs (Intel Xeon)."]}}